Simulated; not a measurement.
{"series": "Single impacts of O at 25 eV on a rearranged form of bare β-Si₃N₄(0001), along the normal", "what_changes": "the aim", "about": "These values are gathered from the members' own records, and the series may have further members that aren't given here. A pair of members is compared in the methods that have both. The methods disagree on it if two put it in opposite orders, each by more than any stated margin, and it's otherwise too close to tell if one is within that margin. Signs are counted likewise. A percentage is null where the mean size is within the margin. Agreement between methods doesn't show that they're right.", "quantities": [{"quantity": "the share of its energy that the projectile takes away, in %", "methods_and_checks": ["Each value is from one trajectory of a neutral atom into a slab at rest, by Born–Oppenheimer dynamics in VASP in the functional that is named. It hasn't been checked against measurements. The periodic cells are small, which can change what leaves and the damage. Such cells were tested against much larger ones with Ar, on a learned potential. Where either cell lost an atom off its top, both lost as many in about 70%. The counts of broken bonds differed by 28% of their mean. Bonds are judged by distance."], "members": [{"member": "a point 0.1 Å from the highest Si atom", "note": "In r²SCAN: The O is reflected, and keeps 2.97 eV (11.9% of its energy). Nothing else leaves within 242 fs. Once relaxed, atoms of the slab that have moved by over 1 Å: 1 N (it began 2.2 Å beneath the host's top). The furthest move is 1.69 Å. Bonds between its remaining atoms that are broken: 3 Si–N. New ones: 2 Si–N, 1 Si–Si and 1 N–N (1.46 to 2.39 Å).", "r²SCAN": 11.9}, {"member": "point 1 of an evenly scattered sequence", "note": "In r²SCAN: The O stays, and once relaxed lies 0.4 Å above the host's top, bonded to 1 Si and 1 N (1.49 to 1.68 Å). Nothing leaves within 225 fs. Once relaxed, atoms of the slab that have moved by over 1 Å: none. The furthest move is 0.38 Å. Bonds between its remaining atoms that are broken: 1 Si–N. New ones: none.", "r²SCAN": 0.0}]}, {"quantity": "the projectile's greatest depth beneath the host's highest atom, in Å", "methods_and_checks": ["Each value is from one trajectory of a neutral atom into a slab at rest, by Born–Oppenheimer dynamics in VASP in the functional that is named. It hasn't been checked against measurements."], "members": [{"member": "a point 0.1 Å from the highest Si atom", "r²SCAN": -0.39}, {"member": "point 1 of an evenly scattered sequence", "r²SCAN": 0.96}]}, {"quantity": "the greatest kinetic energy of any of the slab's atoms, in eV", "methods_and_checks": ["Each value is from one trajectory of a neutral atom into a slab at rest, by Born–Oppenheimer dynamics in VASP in the functional that is named. It hasn't been checked against measurements."], "members": [{"member": "a point 0.1 Å from the highest Si atom", "r²SCAN": 17.94}, {"member": "point 1 of an evenly scattered sequence", "r²SCAN": 13.53}]}, {"quantity": "the potential energy at the step with the greatest force on the projectile, in eV", "methods_and_checks": ["Single points in VASP on structures from one r²SCAN trajectory for each member, counted from the slab at rest and the projectile far away. All the methods share those structures, and what an impact leaves is partly chance, so their agreement doesn't make a jump between members a trend. No such energy has been checked against a measurement."], "members": [{"member": "a point 0.1 Å from the highest Si atom", "r²SCAN": 17.17, "r²SCAN+rVV10": 17.1, "PBEsol": 16.48, "RPBE": 17.77}, {"member": "point 1 of an evenly scattered sequence", "r²SCAN": 16.22, "r²SCAN+rVV10": 16.12, "PBEsol": 15.3, "RPBE": 16.75}], "agreement": {"margin": 0.2, "all methods": {"on_each_member's_sign": {"agree": 2, "disagree": 0}, "on_each_pair's_order": {"agree": 1, "disagree": 0}}, "r²SCAN+rVV10 against r²SCAN": {"on_each_member's_sign": {"agree": 2, "disagree": 0}, "on_each_pair's_order": {"agree": 1, "disagree": 0}, "mean_difference": -0.085, "mean_absolute_difference_as_percent_of_the_mean_size": 0.5, "mean_absolute_difference_in_changes_between_members_as_percent_of_their_mean_size": 3.2}, "PBEsol against r²SCAN": {"on_each_member's_sign": {"agree": 2, "disagree": 0}, "on_each_pair's_order": {"agree": 1, "disagree": 0}, "mean_difference": -0.805, "mean_absolute_difference_as_percent_of_the_mean_size": 4.8, "mean_absolute_difference_in_changes_between_members_as_percent_of_their_mean_size": 24.2}, "RPBE against r²SCAN": {"on_each_member's_sign": {"agree": 2, "disagree": 0}, "on_each_pair's_order": {"agree": 1, "disagree": 0}, "mean_difference": 0.565, "mean_absolute_difference_as_percent_of_the_mean_size": 3.4, "mean_absolute_difference_in_changes_between_members_as_percent_of_their_mean_size": 7.4}}}, {"quantity": "the lasting energy of the relaxed slab and of all that left it, in eV", "methods_and_checks": ["Single points in VASP on structures from one r²SCAN trajectory for each member, counted from the slab at rest and the projectile far away. All the methods share those structures, and what an impact leaves is partly chance, so their agreement doesn't make a jump between members a trend. No such energy has been checked against a measurement. The periodic cells are small, which can change what leaves and the damage. Such cells were tested against much larger ones with Ar, on a learned potential. Where either cell lost an atom off its top, both lost as many in about 70%. The counts of broken bonds differed by 28% of their mean. Bonds are judged by distance."], "members": [{"member": "a point 0.1 Å from the highest Si atom", "r²SCAN": 3.57, "r²SCAN+rVV10": 3.57, "PBEsol": 3.12, "RPBE": 3.25}, {"member": "point 1 of an evenly scattered sequence", "r²SCAN": -4.31, "r²SCAN+rVV10": -4.41, "PBEsol": -4.94, "RPBE": -4.05}], "agreement": {"margin": 0.3, "all methods": {"on_each_member's_sign": {"agree": 2, "disagree": 0}, "on_each_pair's_order": {"agree": 1, "disagree": 0}}, "r²SCAN+rVV10 against r²SCAN": {"on_each_member's_sign": {"agree": 2, "disagree": 0}, "on_each_pair's_order": {"agree": 1, "disagree": 0}, "mean_difference": -0.05, "mean_absolute_difference_as_percent_of_the_mean_size": 1.3, "mean_absolute_difference_in_changes_between_members_as_percent_of_their_mean_size": 1.3}, "PBEsol against r²SCAN": {"on_each_member's_sign": {"agree": 2, "disagree": 0}, "on_each_pair's_order": {"agree": 1, "disagree": 0}, "mean_difference": -0.54, "mean_absolute_difference_as_percent_of_the_mean_size": 13.7, "mean_absolute_difference_in_changes_between_members_as_percent_of_their_mean_size": 2.3}, "RPBE against r²SCAN": {"on_each_member's_sign": {"agree": 2, "disagree": 0}, "on_each_pair's_order": {"agree": 1, "disagree": 0}, "mean_difference": -0.03, "mean_absolute_difference_as_percent_of_the_mean_size": 7.4, "mean_absolute_difference_in_changes_between_members_as_percent_of_their_mean_size": 7.4}}}]}